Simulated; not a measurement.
{"material": "P-3m1 La₂O₃(01-11) on Pbca HfO₂(010)", "family": "junctions of semiconductors and insulators", "design": {"substrate": "HfO2 Pbca", "film": "La2O3", "fit": 1}, "method": "One abrupt interface between two stoichiometric slabs in vacuum, at 0 K, with the film strained to the substrate. Indices are on the axes of each space group's standard setting. Each crystal was relaxed beforehand in r²SCAN+rVV10 in VASP. The learned potential PET-MAD ranked its faces and endings, and with D3 chose the arrangement, and but for magnetic metals and some other magnets set the film's thinning and inner displacements and each slab's far face, which DFT holds as they are. r²SCAN+rVV10 in our DFT code (PAW, 480 eV, dipole correction) relaxed up to 6 Å on each side of the interface, and the same atoms of each slab alone, for up to three pairs of endings. The values are those of the pair with the highest work of separation less the cost of its two cuts, which is the potential's less what the bare slabs gain in DFT. Band edges are those of the unstrained bulk crystals in HSE06, plus any spin–orbit shift from r²SCAN in VASP, lined up by the atoms' potentials in each slab's middle, and followed to the interface along any field there.", "check_against_measurements": {"summary": "The valence offsets were compared with published measurements on 103 pairs, whatever face was measured, and the conduction offsets on 40, many of them derived from measured gaps. They were 0.91 and 0.93 eV off (root mean square). Half of the valence offsets were within 0.38 eV, but 19 missed by over 1 eV, and the worst by 3.9 eV. Sorted afterwards, those with a face that is said to be made neutral by a partly filled plane, or with a warning of a field, did no better than predicting no change, and those with a gap of over 6 eV were about 1.2 eV off. The work and the dipole are unchecked. About a fifth of the library was added after this comparison: most of its magnets, ordered alloys and semimetals, every crystal of over 24 atoms, and those with Pr, Nd or a noble gas.", "properties": {"valence offset": {"bar": "missed, with a mean error in a change of 0.92 eV, against a bar of 0.35 and 1.76 for predicting no change", "least_change_taken_as_resolved": "0.95 eV"}, "conduction offset": {"bar": "missed, with a mean error in a change of 0.70 eV, against a bar of 0.35 and 1.42 for predicting no change", "least_change_taken_as_resolved": "0.95 eV"}}}, "warnings": ["Nothing tests how far the two crystals would react in time, or whether this interface could be grown. Other faces, endings or oxygen contents can give very different values."], "caution": "Some of these results are doubtful; see the notes after them.", "substrate": {"formula": "HfO2", "space_group": "Pbca", "lattice_lengths_A": [5.037, 9.968, 5.214], "face": "(010)", "cells_in_the_ending": 1, "outer_planes_before_relaxing": "O₂, Hf₂ at 0.9 Å, O₂ at 1.8 Å, O₂ at 2.3 Å", "on_the_relaxed_bare_face": "each element's outermost atom lies at a depth of 0.0 Å for O and 1.0 Å for Hf", "hse06_gap_eV": 6.01, "r2scan_rvv10_gap_without_spin_orbit_coupling_eV": 4.88, "spin_orbit_coupling_included": true, "bare_ionisation_energy_eV": 8.65, "bare_electron_affinity_eV": 2.64}, "film": {"formula": "La2O3", "space_group": "P-3m1", "lattice_lengths_A": [3.924, 3.924, 6.077], "face": "(01-11)", "cells_in_the_ending": 1, "outer_planes_before_relaxing": "O, LaO at 0.8 Å, La at 1.2 Å, O at 1.9 Å", "on_the_relaxed_bare_face": "each element's outermost atom lies at a depth of 0.0 Å for O and 0.7 Å for La", "note": "The lattice lengths are the unstrained crystal's, and the bare levels the strained film's.", "hse06_gap_eV": 5.27, "r2scan_rvv10_gap_without_spin_orbit_coupling_eV": 4.18, "spin_orbit_coupling_included": true, "bare_ionisation_energy_eV": 6.13, "bare_electron_affinity_eV": 0.85}, "fit": "3 cells of La₂O₃(01-11) on 3 of HfO₂(010), with [1-213] along [10-1], in 78.8 Å² and 249 atoms; the film is strained by +0.2% and −4.1% in the plane and +3.8% along its normal", "values": {"valence_offset_eV": 1.05, "conduction_offset_eV": 0.31, "work_of_separation_J_per_m2": 2.25, "shortest_distance_across_A": 1.97, "interface_dipole_eV": -1.47, "alignment": "staggered (type II), with the lower conduction edge in HfO₂ and the higher valence edge in La₂O₃"}, "standard_errors": {}, "definitions": {"valence_offset_eV": "The film's valence edge less the substrate's.", "conduction_offset_eV": "The film's conduction edge less the substrate's.", "work_of_separation_J_per_m2": "The energy to part the interface into two relaxed slabs, with the film still strained.", "shortest_distance_across_A": "The shortest distance between an atom of the substrate and one of the film.", "interface_dipole_eV": "How far joining raises the film's levels against the substrate's, from where a common vacuum level puts them."}, "search": ["the learned potential PET-MAD, with D3's dispersion, relaxed 32 placings, and has a work of separation of 2.36 J/m² for this one", "HfO₂ ends, before relaxing and in one cell of its face, in O₂, Hf₂ at 0.9 Å, O₂ at 1.8 Å, O₂ at 2.3 Å", "La₂O₃ ends, before relaxing and in one cell of its face, in O, LaO at 0.8 Å, La at 1.2 Å, O at 1.9 Å"], "other_endings": [], "bonding": "shortest distance across 1.97 Å (O–Hf, the film's atom first); contacts within 1.17 times their covalent radii and 0.7 Å of both atoms' shortest: O–Hf 5.1 per nm² at 1.97–2.14 Å, La–O 10.2 per nm² at 2.36–2.93 Å", "structure": {"cell_A": [[5.037, 5.214, 0.0], [-10.074, 5.214, 0.0], [0.0, 0.0, 56.0]], "symbols": "O O Hf Hf O O O O Hf Hf O O O O Hf Hf O O O O Hf Hf O O O O Hf Hf O O O O Hf Hf O O O O Hf Hf O O O O Hf Hf O O O O Hf Hf O O O O Hf Hf O O O O Hf Hf O O O O Hf Hf O O O O Hf Hf O O O O Hf Hf O O O O Hf Hf O O O O Hf Hf O O O O Hf Hf O O O O Hf Hf O O O O Hf Hf O O O O Hf Hf O O O O Hf Hf O O O O Hf Hf O O O O Hf Hf O O O O Hf Hf O O O La O La O O La O La O O La O La O O La O La O O La O La O O La O La O O La O La O O La O La O O La O La O O La O La O O La O La O O La O La O O La O La O O La O La O O La O La O O La O La O O La O La O O La O La O O La O La O O La O La O O La O La O", "substrate_atoms": 144, "positions_from_the_learned_potential_A": [[-5.5, 4.41, 7.59], [-2.98, 8.63, 7.58], [-1.35, 8.16, 8.59], [-8.9, 4.88, 8.59], [-2.55, 6.41, 9.4], [-5.07, 6.62, 9.4], [-7.52, 3.92, 10.01], [-5.0, 3.9, 10.01], [-3.77, 7.59, 10.85], [-1.25, 5.45, 10.85], [-4.4, 5.87, 11.79], [-1.88, 7.16, 11.79], [-6.9, 4.57, 12.61], [-4.38, 8.46, 12.61], [-1.23, 8.0, 13.55], [-8.79, 5.03, 13.55], [-0.01, 6.46, 14.46], [-2.53, 6.58, 14.46], [-5.02, 9.19, 14.93], [-2.51, 9.06, 14.93], [-3.81, 7.64, 15.84], [-1.29, 5.4, 15.84], [-3.18, 5.86, 16.78], [-0.66, 7.18, 16.78], [-5.7, 4.57, 17.6], [-3.18, 8.47, 17.6], [-1.29, 8.0, 18.53], [-8.84, 5.03, 18.53], [-2.51, 6.46, 19.45], [-5.02, 6.58, 19.45], [-7.57, 3.97, 19.91], [-5.05, 3.85, 19.91], [-3.75, 7.64, 20.83], [-1.23, 5.4, 20.83], [-4.42, 5.9, 21.79], [-1.9, 7.15, 21.77], [-6.93, 4.56, 22.57], [-4.4, 8.49, 22.64], [-1.21, 7.98, 23.49], [-8.72, 5.04, 23.55], [-0.03, 6.52, 24.48], [-2.51, 6.48, 24.44], [-4.98, 9.2, 25.03], [-2.43, 9.04, 24.89], [-3.71, 7.62, 25.7], [-1.26, 5.37, 25.99], [-2.23, 6.97, 26.9], [0.43, 6.01, 26.89], [-5.5, 9.62, 7.59], [2.06, 3.42, 7.58], [-6.38, 8.16, 8.59], [1.17, 4.88, 8.59], [-7.59, 6.41, 9.4], [-0.03, 1.41, 9.4], [2.56, 3.92, 10.01], [-5.0, 9.11, 10.01], [1.27, 2.38, 10.85], [-6.28, 5.45, 10.85], [0.63, 0.66, 11.79], [-6.92, 7.16, 11.79], [3.17, 4.57, 12.61], [0.65, 3.25, 12.61], [-6.27, 8.0, 13.55], [1.29, 5.03, 13.55], [-5.05, 6.46, 14.46], [-7.57, 6.58, 14.46], [0.01, 3.97, 14.93], [2.53, 3.85, 14.93], [1.23, 2.42, 15.84], [-6.33, 5.4, 15.84], [-8.22, 5.86, 16.78], [-5.7, 7.18, 16.78], [4.37, 4.57, 17.6], [1.86, 3.25, 17.6], [-6.33, 8.0, 18.53], [1.23, 5.03, 18.53], [-7.54, 6.46, 19.45], [0.01, 1.36, 19.45], [2.51, 3.97, 19.91], [-5.05, 9.06, 19.91], [1.29, 2.42, 20.83], [-6.27, 5.4, 20.83], [-9.42, 5.86, 21.8], [-6.95, 7.14, 21.88], [3.15, 4.54, 22.61], [0.63, 3.27, 22.6], [-6.25, 8.01, 23.58], [1.26, 5.03, 23.53], [-5.0, 6.5, 24.49], [-7.5, 6.51, 24.77], [0.04, 3.9, 25.02], [2.58, 3.92, 25.01], [1.26, 2.42, 25.86], [-6.01, 5.2, 26.06], [-7.28, 4.98, 27.49], [-5.0, 6.77, 27.1], [-0.46, 4.41, 7.59], [-2.98, 3.42, 7.58], [-1.35, 2.94, 8.59], [-3.86, 4.88, 8.59], [2.49, 6.41, 9.4], [-0.03, 6.62, 9.4], [-2.48, 3.92, 10.01], [0.04, 3.9, 10.01], [-3.77, 2.38, 10.85], [3.79, 5.45, 10.85], [0.63, 5.87, 11.79], [-1.88, 1.95, 11.79], [-1.86, 4.57, 12.61], [-4.38, 3.25, 12.61], [-1.23, 2.79, 13.55], [-3.75, 5.03, 13.55], [-0.01, 1.24, 14.46], [-2.53, 1.36, 14.46], [-5.02, 3.97, 14.93], [-2.51, 3.85, 14.93], [-3.81, 2.42, 15.84], [3.75, 5.4, 15.84], [1.86, 5.86, 16.78], [-0.66, 1.96, 16.78], [-0.66, 4.57, 17.6], [-3.18, 3.25, 17.6], [-1.29, 2.79, 18.53], [-3.81, 5.03, 18.53], [2.53, 6.46, 19.45], [0.01, 6.58, 19.45], [-2.53, 3.97, 19.91], [-0.01, 3.85, 19.91], [-3.75, 2.42, 20.83], [3.81, 5.4, 20.83], [0.63, 5.87, 21.81], [-1.87, 1.95, 21.78], [-1.87, 4.56, 22.57], [-4.39, 3.27, 22.52], [-1.26, 2.83, 23.51], [-3.73, 5.03, 23.48], [-0.02, 1.31, 24.38], [-2.55, 1.34, 24.37], [-5.01, 3.96, 24.72], [-2.5, 3.86, 24.96], [-3.89, 2.44, 25.88], [3.76, 5.57, 25.69], [-2.24, 1.71, 26.88], [0.26, 0.92, 26.87], [2.77, 4.09, 48.42], [0.56, 3.91, 47.75], [1.21, 1.35, 47.35], [3.72, 5.89, 47.25], [-5.19, 9.22, 46.53], [0.26, 3.56, 45.45], [1.39, 1.62, 44.74], [-1.2, 0.89, 44.61], [1.25, 5.4, 44.26], [2.4, 3.5, 43.51], [1.11, 1.22, 42.41], [-1.12, 1.06, 41.63], [1.34, 5.56, 41.43], [2.12, 3.1, 41.23], [-0.1, 2.94, 40.45], [3.66, 5.86, 39.33], [1.44, 5.69, 38.55], [2.22, 3.24, 38.35], [-0.36, 2.52, 38.15], [-9.3, 5.83, 37.38], [1.19, 5.28, 36.25], [2.32, 3.37, 35.47], [-0.26, 2.66, 35.28], [-9.55, 5.42, 35.07], [3.34, 5.25, 34.3], [2.03, 3.01, 33.18], [-0.13, 2.84, 32.3], [-9.41, 5.64, 32.23], [3.07, 4.94, 31.98], [0.84, 4.75, 31.23], [-0.23, 2.56, 29.84], [-9.07, 5.79, 29.03], [-3.69, 8.54, 29.45], [0.65, 4.66, 28.9], [1.91, 2.89, 27.68], [-0.58, 5.83, 48.42], [-2.8, 5.65, 47.75], [-2.15, 3.08, 47.35], [0.36, 7.63, 47.25], [1.52, 5.75, 46.53], [-3.1, 5.29, 45.45], [-1.97, 3.36, 44.74], [-4.56, 2.63, 44.61], [-2.11, 7.14, 44.26], [-0.96, 5.24, 43.51], [-2.25, 2.96, 42.41], [-4.47, 2.8, 41.63], [-2.01, 7.29, 41.43], [-1.23, 4.84, 41.23], [-3.46, 4.67, 40.45], [0.31, 7.59, 39.33], [-1.92, 7.43, 38.55], [-1.14, 4.98, 38.35], [-3.71, 4.26, 38.15], [-2.58, 2.36, 37.38], [-2.17, 7.01, 36.25], [-1.04, 5.11, 35.47], [-3.61, 4.4, 35.28], [-2.83, 1.94, 35.07], [-0.02, 6.99, 34.3], [-1.33, 4.7, 33.18], [-3.57, 4.51, 32.37], [-2.62, 2.16, 32.09], [-0.39, 6.6, 31.98], [-2.66, 6.38, 31.31], [-3.77, 4.15, 29.97], [-2.36, 2.38, 29.14], [3.25, 5.12, 29.39], [-2.89, 6.11, 29.01], [-1.57, 4.4, 27.79], [-3.94, 7.57, 48.42], [-6.16, 7.39, 47.75], [-5.51, 4.82, 47.35], [-2.99, 9.37, 47.25], [-1.83, 7.48, 46.53], [-6.45, 7.03, 45.45], [-5.33, 5.1, 44.74], [-7.92, 4.37, 44.61], [-5.46, 8.88, 44.26], [-4.32, 6.98, 43.51], [-5.61, 4.7, 42.41], [-7.83, 4.53, 41.63], [-5.37, 9.03, 41.43], [-4.59, 6.58, 41.23], [-6.82, 6.41, 40.45], [-3.05, 9.33, 39.33], [-5.27, 9.17, 38.55], [-4.49, 6.71, 38.35], [-7.07, 6.0, 38.15], [-5.94, 4.09, 37.38], [-5.53, 8.75, 36.25], [-4.39, 6.85, 35.47], [-6.97, 6.13, 35.28], [-6.19, 3.68, 35.07], [-3.38, 8.73, 34.3], [-4.71, 6.44, 33.21], [-6.9, 6.31, 32.37], [-6.12, 3.84, 32.14], [-3.7, 8.37, 32.01], [-5.92, 8.2, 31.3], [-6.95, 6.05, 29.99], [-6.04, 3.84, 29.21], [-0.54, 6.74, 29.55], [-6.09, 8.03, 29.0], [-4.73, 3.84, 27.16]], "relaxed_positions_A": [[-5.5, 4.41, 7.59], [-2.98, 8.63, 7.58], [-1.35, 8.16, 8.59], [-8.9, 4.88, 8.59], [-2.55, 6.41, 9.4], [-5.07, 6.62, 9.4], [-7.52, 3.92, 10.01], [-5.0, 3.9, 10.01], [-3.77, 7.59, 10.85], [-1.25, 5.45, 10.85], [-4.4, 5.87, 11.79], [-1.88, 7.16, 11.79], [-6.9, 4.57, 12.61], [-4.38, 8.46, 12.61], [-1.23, 8.0, 13.55], [-8.79, 5.03, 13.55], [-0.01, 6.46, 14.46], [-2.53, 6.58, 14.46], [-5.02, 9.19, 14.93], [-2.51, 9.06, 14.93], [-3.81, 7.64, 15.84], [-1.29, 5.4, 15.84], [-3.18, 5.86, 16.78], [-0.66, 7.18, 16.78], [-5.7, 4.57, 17.6], [-3.18, 8.47, 17.6], [-1.29, 8.0, 18.53], [-8.84, 5.03, 18.53], [-2.51, 6.46, 19.45], [-5.02, 6.58, 19.45], [-7.57, 3.97, 19.91], [-5.05, 3.85, 19.91], [-3.75, 7.64, 20.83], [-1.23, 5.4, 20.83], [-4.4, 5.88, 21.76], [-1.88, 7.17, 21.74], [-6.92, 4.57, 22.56], [-4.39, 8.48, 22.63], [-1.22, 7.98, 23.49], [-8.72, 5.04, 23.55], [-0.03, 6.52, 24.45], [-2.52, 6.48, 24.4], [-4.99, 9.2, 25.0], [-2.43, 9.04, 24.88], [-3.7, 7.62, 25.68], [-1.26, 5.36, 26.0], [-2.21, 6.97, 26.86], [0.46, 5.98, 26.85], [-5.5, 9.62, 7.59], [2.06, 3.42, 7.58], [-6.38, 8.16, 8.59], [1.17, 4.88, 8.59], [-7.59, 6.41, 9.4], [-0.03, 1.41, 9.4], [2.56, 3.92, 10.01], [-5.0, 9.11, 10.01], [1.27, 2.38, 10.85], [-6.28, 5.45, 10.85], [0.63, 0.66, 11.79], [-6.92, 7.16, 11.79], [3.17, 4.57, 12.61], [0.65, 3.25, 12.61], [-6.27, 8.0, 13.55], [1.29, 5.03, 13.55], [-5.05, 6.46, 14.46], [-7.57, 6.58, 14.46], [0.01, 3.97, 14.93], [2.53, 3.85, 14.93], [1.23, 2.42, 15.84], [-6.33, 5.4, 15.84], [-8.22, 5.86, 16.78], [-5.7, 7.18, 16.78], [4.37, 4.57, 17.6], [1.86, 3.25, 17.6], [-6.33, 8.0, 18.53], [1.23, 5.03, 18.53], [-7.54, 6.46, 19.45], [0.01, 1.36, 19.45], [2.51, 3.97, 19.91], [-5.05, 9.06, 19.91], [1.29, 2.42, 20.83], [-6.27, 5.4, 20.83], [-9.4, 5.86, 21.78], [-6.93, 7.15, 21.85], [3.16, 4.54, 22.6], [0.64, 3.27, 22.59], [-6.26, 8.01, 23.58], [1.25, 5.03, 23.54], [-5.0, 6.5, 24.47], [-7.51, 6.51, 24.74], [0.03, 3.89, 25.0], [2.57, 3.91, 24.98], [1.26, 2.41, 25.85], [-5.99, 5.19, 26.08], [-7.29, 5.0, 27.47], [-4.99, 6.77, 27.09], [-0.46, 4.41, 7.59], [-2.98, 3.42, 7.58], [-1.35, 2.94, 8.59], [-3.86, 4.88, 8.59], [2.49, 6.41, 9.4], [-0.03, 6.62, 9.4], [-2.48, 3.92, 10.01], [0.04, 3.9, 10.01], [-3.77, 2.38, 10.85], [3.79, 5.45, 10.85], [0.63, 5.87, 11.79], [-1.88, 1.95, 11.79], [-1.86, 4.57, 12.61], [-4.38, 3.25, 12.61], [-1.23, 2.79, 13.55], [-3.75, 5.03, 13.55], [-0.01, 1.24, 14.46], [-2.53, 1.36, 14.46], [-5.02, 3.97, 14.93], [-2.51, 3.85, 14.93], [-3.81, 2.42, 15.84], [3.75, 5.4, 15.84], [1.86, 5.86, 16.78], [-0.66, 1.96, 16.78], [-0.66, 4.57, 17.6], [-3.18, 3.25, 17.6], [-1.29, 2.79, 18.53], [-3.81, 5.03, 18.53], [2.53, 6.46, 19.45], [0.01, 6.58, 19.45], [-2.53, 3.97, 19.91], [-0.01, 3.85, 19.91], [-3.75, 2.42, 20.83], [3.81, 5.4, 20.83], [0.64, 5.86, 21.79], [-1.85, 1.96, 21.76], [-1.86, 4.57, 22.56], [-4.38, 3.26, 22.51], [-1.27, 2.82, 23.51], [-3.74, 5.02, 23.48], [-0.03, 1.31, 24.36], [-2.56, 1.33, 24.36], [-5.01, 3.95, 24.71], [-2.51, 3.87, 24.93], [-3.89, 2.44, 25.88], [3.75, 5.57, 25.69], [-2.23, 1.74, 26.85], [0.27, 0.89, 26.85], [2.8, 4.15, 48.43], [0.58, 3.98, 47.77], [1.24, 1.41, 47.36], [3.75, 5.96, 47.27], [-5.17, 9.28, 46.54], [0.29, 3.62, 45.46], [1.41, 1.69, 44.76], [-1.17, 0.96, 44.63], [1.28, 5.47, 44.27], [2.43, 3.57, 43.53], [1.13, 1.28, 42.42], [-1.09, 1.12, 41.64], [1.37, 5.62, 41.45], [2.15, 3.17, 41.24], [-0.07, 3.0, 40.47], [3.69, 5.92, 39.34], [1.47, 5.75, 38.56], [2.25, 3.3, 38.37], [-0.33, 2.59, 38.16], [-9.27, 5.89, 37.39], [1.21, 5.34, 36.26], [2.35, 3.44, 35.48], [-0.23, 2.72, 35.29], [-9.52, 5.48, 35.08], [3.36, 5.31, 34.31], [2.04, 3.02, 33.18], [-0.12, 2.86, 32.31], [-9.41, 5.66, 32.13], [3.08, 4.95, 31.98], [0.86, 4.76, 31.22], [-0.24, 2.58, 29.83], [-9.1, 5.8, 29.07], [-3.69, 8.55, 29.45], [0.66, 4.65, 28.9], [1.92, 2.9, 27.65], [-0.56, 5.89, 48.43], [-2.77, 5.72, 47.77], [-2.12, 3.15, 47.36], [0.39, 7.69, 47.27], [1.55, 5.81, 46.54], [-3.07, 5.36, 45.46], [-1.94, 3.42, 44.76], [-4.53, 2.69, 44.63], [-2.08, 7.2, 44.27], [-0.93, 5.3, 43.53], [-2.22, 3.02, 42.42], [-4.45, 2.86, 41.64], [-1.99, 7.36, 41.45], [-1.21, 4.9, 41.24], [-3.43, 4.74, 40.47], [0.33, 7.66, 39.34], [-1.89, 7.49, 38.56], [-1.11, 5.04, 38.37], [-3.69, 4.32, 38.16], [-2.55, 2.42, 37.39], [-2.15, 7.08, 36.26], [-1.01, 5.17, 35.48], [-3.59, 4.46, 35.29], [-2.81, 2.01, 35.08], [0.01, 7.05, 34.31], [-1.33, 4.71, 33.17], [-3.55, 4.54, 32.38], [-2.61, 2.18, 31.99], [-0.37, 6.61, 31.98], [-2.64, 6.4, 31.3], [-3.78, 4.18, 29.96], [-2.39, 2.39, 29.17], [3.25, 5.12, 29.35], [-2.86, 6.13, 29.0], [-1.57, 4.41, 27.77], [-3.92, 7.63, 48.43], [-6.13, 7.45, 47.77], [-5.48, 4.88, 47.36], [-2.97, 9.43, 47.27], [-1.81, 7.55, 46.54], [-6.43, 7.09, 45.46], [-5.3, 5.16, 44.76], [-7.89, 4.43, 44.63], [-5.44, 8.94, 44.27], [-4.29, 7.04, 43.53], [-5.58, 4.76, 42.42], [-7.81, 4.6, 41.64], [-5.35, 9.09, 41.45], [-4.57, 6.64, 41.24], [-6.79, 6.47, 40.47], [-3.02, 9.39, 39.34], [-5.25, 9.23, 38.56], [-4.47, 6.78, 38.37], [-7.04, 6.06, 38.16], [-5.91, 4.16, 37.39], [-5.5, 8.81, 36.26], [-4.37, 6.91, 35.48], [-6.95, 6.2, 35.29], [-6.17, 3.74, 35.08], [-3.35, 8.79, 34.31], [-4.7, 6.44, 33.21], [-6.89, 6.33, 32.38], [-6.13, 3.85, 32.06], [-3.69, 8.38, 32.01], [-5.92, 8.21, 31.28], [-6.96, 6.05, 29.98], [-6.04, 3.86, 29.25], [-0.5, 6.76, 29.53], [-6.09, 8.03, 29.0], [-4.73, 3.83, 27.15]], "largest_force_eV_per_A": 0.067}, "notes_on_the_results": {"warnings": ["The joined cell has rearranged, moving an atom of O in HfO₂ by 1.6 Å and an atom of O in La₂O₃ by 2.3 Å, and another search could end elsewhere.", "The crystals have begun to react or mix, and the values include that. These atoms have lost at least half of their shortest bonds to their own crystal, and are bonded to the other: 1 O of HfO₂ (from Hf to La) and 1 O of La₂O₃ (from La to Hf)."]}, "run_times": ["structure search with the learned potential PET-MAD and D3 (249 atoms): 852 s on 16 vCPUs (AMD EPYC).", "r²SCAN+rVV10 potentials and edges of a bulk crystal in our DFT code, 2 runs (5 to 24 atoms): 6 to 12 s each on 16 vCPUs (AMD EPYC, Intel Xeon).", "HSE06 band edges of a bulk crystal in our DFT code (24 atoms): 25 s on 60 vCPUs (AMD EPYC).", "HSE06 band edges of a bulk crystal in our DFT code (5 atoms): 7 s on 16 vCPUs (AMD EPYC).", "r²SCAN+rVV10 relaxation of a slab in our DFT code, 3 runs (105 to 249 atoms): 84 to 936 s each on 16 vCPUs (AMD EPYC).", "r²SCAN+rVV10 single point of a slab in our DFT code, 3 runs (105 to 249 atoms): 84 to 984 s each on 16 vCPUs (AMD EPYC, Intel Xeon)."]}